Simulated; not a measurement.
{"formula": "CsCmSe2", "space_group": "R-3m", "property": "effective masses", "method": {"name": "r²SCAN+rVV10 without spin–orbit coupling or phonons, as the bare bands' conductivity masses, averaged over each edge's carriers at 300 K", "program": "The DFT code and BoltzTraP2 26.3.1", "known_error": "We have no test on magnets or on f bands, whose masses depend strongly on the functional."}, "notes": ["A carrier's mass is the harmonic mean over directions.", "The distance to the next band is the least at one k-point, among the states within 0.1 eV of the edge.", "The masses are averaged over magnetic domains.", "The moments are held in their order, which a real crystal may have lost at 300 K. Another order, even of nearly the same energy, can halve or double a heavy mass.", "In reality an actinide's 5f bands are much changed by spin–orbit coupling and by correlation, which are left out, so the figures for any edge that is made of them are only a rough guide.", "The remaining notes are on the crystal's structure and ground state.", "Nearly all the compounds of Cm from which the hull is built are copies of like elements' compounds, so a missing competing phase is likelier than usual.", "The gap in r²SCAN+rVV10 is typically 20 to 30% too narrow, by our tests.", "With spin–orbit coupling a gap in r²SCAN+rVV10 is usually too narrow, so it needn't be nearer the real one than the gap without.", "r²SCAN+rVV10 can choose the wrong magnetic order, or give one to a crystal that really has none."], "structure": {"cell": {"a": 4.298, "c": 24.989}, "sites": [["Cs", "3a", 0, 0, 0], ["Cm", "3b", 0, 0, 0.5], ["Se", "6c", 0, 0, 0.2299]], "relaxed_in": "r²SCAN+rVV10", "starting_structure": "a guess, made by putting other elements into another crystal's structure, with its cell estimated from like compounds, by learned potentials and a fit to DFT's volumes"}, "values": {"electron_mass_mₑ": 0.53, "electron_masses_by_direction_mₑ": {"in the ab plane": 0.49, "along c": 0.64}, "electron_density_of_states_mass_mₑ": 0.87, "effective_density_of_conduction_states_at_300_K_per_cm3": 2e+19, "distance_to_the_next_conduction_band_of_its_spin_eV": 0.32, "hole_mass_mₑ": 0.84, "hole_masses_by_direction_mₑ": {"in the ab plane": 0.58, "along c": 6.9}, "hole_density_of_states_mass_mₑ": 1.4, "effective_density_of_valence_states_at_300_K_per_cm3": 4e+19, "distance_to_the_next_valence_band_of_its_spin_eV": 0.02}, "ground_state": {"method": "r²SCAN+rVV10", "program": "dft", "energy_above_hull_meV_per_atom": 0, "magnetic_order": "antiferromagnetic"}, "notes_on_the_results": {"notes": ["The magnetic cell is twice as large as the crystal's primitive cell. That folds the bands, so the next band can be the same one, brought from another wavevector."]}, "run_times": {"this_property": ["r²SCAN+rVV10 single point with band energies, 6 runs (8 atoms, 196 k-points, spin-polarised): from 32 s (bands at 58 k-points) to 63 s (bands at 257 k-points) on 16 vCPUs (Intel Xeon), summing to 4.9 min.", "BoltzTraP2, band interpolation and Boltzmann transport (8 atoms, 10 bands, 674 irreducible k-points): 29 s on 4 vCPUs (Intel Xeon).", "Together these used 81 vCPU-minutes."]}}